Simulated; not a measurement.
{"property": "nucleation of a metal on a surface: a small cluster, flat against heaped", "metal": "Ta", "atoms": 3, "substrate": "bare β-Si₃N₄(0001)", "series": ["Ta clusters on bare β-Si₃N₄(0001), by the number of atoms", "Clusters of 3 atoms on bare β-Si₃N₄(0001), by the metal", "Clusters of 3 Ta atoms, by the substrate"], "slab": "The slab was cut from the bulk crystal, with five atomic planes. Its lowest layers are held at the bulk's places, and their cut bonds are capped with H. Its top was annealed with the learned potential PET-MAD-S 1.6, and r²SCAN+rVV10 then chose among several forms. Its cell has 123 atoms. This is the cleaved face, whose threefold Si and twofold N atoms have states in the gap. The crystal's own narrow channels run straight through the slab, to its held back. So a structure in which the slab's atoms have moved far can count some of that gain as binding.", "method": "Plane-wave PAW DFT, with a dipole correction, a 2×2 k-mesh and 0.03 eV of Gaussian smearing, from which the energies are extrapolated to none. r²SCAN+rVV10 (cutoff 510 eV) chose the structures. PBEsol (510 eV) and rev-vdW-DF2 (510 eV) relaxed those again wherever they give a value, with no wider search. All are on r²SCAN+rVV10's lattice. In the DFT code each final energy had a search for lower electronic states with collinear spins, which doesn't try every magnetic order. There is no spin–orbit, zero-point or thermal term, and no vibrations were calculated. The free atom is in each method's lowest state, which needn't be the real atom's.", "search": "The learned potentials PET-MAD-S v1.6.0 and PET-OMat-S v1.0.0 (with D3) and a third one relaxed 370 random, grown and altered starts, and any that split or came within 4.3 Å of its periodic image was dropped. r²SCAN+rVV10 at 450 eV on a 1×1 k-mesh shifted off Γ began to relax 19 of their low structures, and went on with 7, of which 4 had the full settings. A potential also chose some of the relaxations' steps, but every structure here ends on DFT's own forces (at most 0.06 eV/Å, or 0.08 in the other relaxed methods).", "definitions": "A cluster is heaped if an atom sits on top of others, or stands over 1.2 Å above one and clearly further from the slab, so an upright one counts. Any other is called flat, and can be tilted, puckered or even three-dimensional. Either may be a saddle. One under which a bond of the slab has parted counts apart, as reacted. Reactions, alloying and defects weren't searched for. But for their difference, the energies are of the lower of flat and heaped, and a positive binding is a gain.", "known_errors": "This method missed our own marks against measurements. In r²SCAN+rVV10, dimers' binding on metals had a median error of 47% (0.09 eV; always guessing the measured median gives 34%), too strong in 6 of 14, with the right sign in 10 of 11 changes over 0.1 eV. Lone atoms' binding, nearly all on metals, had a median error of 26% (0.53 eV; always guessing the measured median gives 15%), too strong in 21 of 26, with the right sign in 48 of 62 changes over 0.1 eV. Whether the flat cluster of six is the lower gave the observed wetting in 50 of 59 pairs, and wrongly said 'wets' in 9 and 'does not wet' in 0, while guessing that metals alone are wetted gets 50. No nitride, silica or passivated face was among these. A search of twice the effort from another seed, on 25 random pairs of this sort, ended over 0.1 eV lower for 8 of 129 structures and as much higher for 1 (by at most 1.2 eV, or 11% of that one's binding against free atoms). It found 6 forms that the first hadn't, and missed 3. With a denser mesh (and a metal one layer thicker) or a wider sheet, the binding per atom of 12 clusters of four against free atoms moved by at most 0.09 eV (2%). Heaped less flat moved by at most 0.11 eV (10% of its mean size), but for one case whose new search missed the lowest heap, by 2.0 eV.", "doubts": ["Some of these results are doubtful; see the notes after them."], "energies_eV": {"heaped less flat, for the whole cluster (positive if flat is lower)": {"r²SCAN+rVV10": 4.16, "PBEsol": 4.08, "rev-vdW-DF2": 3.81}, "binding per atom, against lone adatoms": {"r²SCAN+rVV10": -0.67, "PBEsol": -0.73, "rev-vdW-DF2": -0.64}, "binding of the last atom, against a lone adatom": {"r²SCAN+rVV10": -0.6, "PBEsol": -0.74, "rev-vdW-DF2": -0.59}, "energy per atom over the bulk metal": {"r²SCAN+rVV10": 0.63, "PBEsol": 0.71, "rev-vdW-DF2": 0.59}, "binding per atom, against free atoms": {"r²SCAN+rVV10": 7.68, "PBEsol": 8.22, "rev-vdW-DF2": 7.66}}, "agreement_on_the_sign": {"heaped less flat, for the whole cluster (positive if flat is lower)": "all 3 methods agree", "binding per atom, against lone adatoms": "all 3 methods agree"}, "reacted_over_the_lowest_intact_in_r²SCAN+rVV10_eV": -0.28, "structures_in_r²SCAN+rVV10": {"surface_cell_ang": [[13.16, 0.0], [-6.58, 11.4]], "flat": {"shape": "planar", "raised_atoms": 0, "distances_between_neighbours_ang": [2.66, 3.02], "each_atom's_nearest_in_the_slab_ang": ["N 1.98, N 2.21", "N 2.00, N 2.04", "N 1.91"], "heights_over_the_clean_slab's_highest_atom_but_H_ang": [0.5, 0.59, 1.28], "largest_move_of_a_slab_atom_but_H_ang": 0.58, "bader_charge_e": 3.44, "atoms'_Hirshfeld_moments_muB": [-0.1, 1.2, 0.4], "moment_of_the_cell_muB": 1.0, "highest_filled_and_lowest_empty_level_on_the_mesh_from_the_vacuum_eV": [-4.59, -3.86], "binding_within_the_cluster_lifted_off_and_frozen_eV": 4.64, "binding_of_that_frozen_cluster_to_the_slab_eV": 18.39, "distance_to_its_periodic_image_ang": 7.8, "atoms_from_its_middle_ang": ["Ta -0.98 -2.45 -0.29", "Ta 1.32 2.44 -0.20", "Ta -0.34 0.01 0.49"], "nearest_slab_atoms_ang": ["N -1.04 0.66 -1.16", "N 0.72 -3.08 -1.08", "N 2.70 1.31 -1.10", "N 0.95 4.23 -1.12", "N -1.17 -1.74 -2.37", "N -3.16 -2.64 -0.98", "Si 2.70 4.34 -0.99", "Si -0.09 -3.18 -2.60", "Si 1.89 -0.26 -0.97", "Si -1.49 2.36 -0.90", "Si -1.48 -5.23 -0.94", "Si -2.93 -1.83 -2.48", "N -1.18 -4.47 -2.54", "Si -0.49 -0.13 -2.58", "N 3.15 3.62 -2.54", "Si 3.65 1.97 -2.44", "Si -0.12 4.51 -2.44"]}, "heaped": {"shape": "planar", "raised_atoms": 1, "distances_between_neighbours_ang": [2.53, 2.58, 3.28], "each_atom's_nearest_in_the_slab_ang": ["N 2.06, N 2.18, N 2.29", "N 3.77", "N 1.88"], "heights_over_the_clean_slab's_highest_atom_but_H_ang": [0.52, 2.8, 1.29], "largest_move_of_a_slab_atom_but_H_ang": 0.51, "bader_charge_e": 2.44, "atoms'_Hirshfeld_moments_muB": [0.1, 0.7, 0.2], "moment_of_the_cell_muB": 1.0, "highest_filled_and_lowest_empty_level_on_the_mesh_from_the_vacuum_eV": [-4.52, -3.62], "binding_within_the_cluster_lifted_off_and_frozen_eV": 7.39, "binding_of_that_frozen_cluster_to_the_slab_eV": 11.49, "distance_to_its_periodic_image_ang": 10.1, "atoms_from_its_middle_ang": ["Ta -0.42 -1.37 -1.02", "Ta -0.10 -0.31 1.27", "Ta 0.53 1.68 -0.25"], "nearest_slab_atoms_ang": ["N -0.36 1.82 -1.90", "N 1.41 -1.84 -1.83", "N -2.48 -1.47 -1.75", "N -0.47 -0.53 -3.15", "Si 0.57 -1.96 -3.37", "Si -0.84 3.56 -1.59", "Si 2.74 1.14 -1.69", "Si -0.75 -4.05 -1.64", "N -0.49 -3.26 -3.28", "Si -2.23 -0.63 -3.24", "Si 0.24 1.08 -3.31"]}, "reacted": {"shape": "planar", "distances_between_neighbours_ang": [2.75, 3.11], "each_atom's_nearest_in_the_slab_ang": ["N 1.97, N 2.20", "N 1.90", "N 1.82, N 1.98"], "heights_over_the_clean_slab's_highest_atom_but_H_ang": [0.5, 1.24, 0.57], "slab_bonds_parted": {"N–Si": 1, "Si–Si": 1}, "largest_move_of_a_slab_atom_but_H_ang": 1.23, "bader_charge_e": 3.71, "atoms'_Hirshfeld_moments_muB": [0.3, 0.7, 0.4], "moment_of_the_cell_muB": 3.0, "highest_filled_and_lowest_empty_level_on_the_mesh_from_the_vacuum_eV": [-4.28, -3.53], "distance_to_its_periodic_image_ang": 7.6, "atoms_from_its_middle_ang": ["Ta -1.63 2.16 -0.27", "Ta 0.29 0.34 0.47", "Ta 1.34 -2.51 -0.20"], "nearest_slab_atoms_ang": ["N 2.93 -2.45 -1.09", "N 1.08 0.80 -1.20", "N -3.04 1.05 -1.08", "N -0.36 -2.84 -1.15", "N -0.97 2.08 -2.37", "N -0.77 4.26 -0.96", "Si -2.75 1.86 -2.58", "Si -1.22 -1.30 -0.93", "Si 1.89 -4.99 -0.92", "Si 2.76 0.36 -0.85", "Si -3.74 3.99 -0.84", "N 1.43 -4.33 -2.53", "Si -0.19 3.67 -2.46", "Si 0.09 0.69 -2.57", "N -3.41 3.41 -2.51", "Si -0.25 -3.92 -2.50"]}}, "lone_adatom": {"binding_against_the_free_atom_eV": {"r²SCAN+rVV10": 8.34, "PBEsol": 8.95, "rev-vdW-DF2": 8.31}, "in_r²SCAN+rVV10": {"each_atom's_nearest_in_the_slab_ang": ["N 2.03, N 2.03, N 2.17"], "heights_over_the_clean_slab's_highest_atom_but_H_ang": [0.36], "largest_move_of_a_slab_atom_but_H_ang": 0.53, "bader_charge_e": 1.85, "atoms'_Hirshfeld_moments_muB": [1.0], "moment_of_the_cell_muB": 1.0, "highest_filled_and_lowest_empty_level_on_the_mesh_from_the_vacuum_eV": [-5.38, -4.03]}}, "free_atom's_unpaired_electrons": {"r²SCAN+rVV10": 3.0, "PBEsol": 3.0, "rev-vdW-DF2": 3.0, "HSE06+D3(BJ)": 3.0}, "bulk_metal_cohesive_energy_eV": {"r²SCAN+rVV10": 8.3, "PBEsol": 8.93, "rev-vdW-DF2": 8.26}, "clean_slab_in_r²SCAN+rVV10": {"band_edges_from_the_vacuum_on_a_3x3_mesh_through_Gamma_eV": [-6.19, -3.34]}, "other_runs": "Those of the lone adatom, the clean slab and the other references are in this pair's record of two atoms, and each smaller cluster's in its own.", "notes_on_the_results": {"doubts": ["An atom of the heaped cluster of 2 lies 1.5 Å below the slab's highest atom but H, and so in the surface or a hollow of it.", "The lone adatom is only metastable. A separate search found one that stretches or opens a bond of the surface, and is more strongly bound by 0.45 eV in PBEsol (5% of its binding), 0.40 eV in r²SCAN+rVV10 (5% of its binding) and 0.40 eV in rev-vdW-DF2 (5% of its binding).", "With 3 Ta a reacted structure lies lower in r²SCAN+rVV10, so the intact ones that the energies use are only metastable."]}, "run_times": ["relaxations with a learned potential, and not DFT, 4 runs (126 atoms): 1 to 19 s each on one shared H100.", "search for a cluster's structures on the learned potential PET-MAD-S v1.6.0 (126 atoms): 1,050 s on 8 vCPUs (AMD EPYC).", "search for a cluster's structures on the learned potential PET-OMat-S v1.0.0 (126 atoms): 427 s on 8 vCPUs (Intel Xeon).", "r²SCAN+rVV10 points of a first look at a cluster, in the DFT code, 8 runs (126 atoms): 209 to 944 s each on 8 vCPUs (AMD EPYC, AMD EPYC 9755, Intel Xeon).", "r²SCAN+rVV10 points of a first look at a cluster (first steps chosen on PET-MAD-S v1.6.0, corrected to them), in the DFT code, 6 runs (126 atoms): 257 to 978 s each on 8 vCPUs (AMD EPYC, AMD EPYC 9755, Intel Xeon).", "r²SCAN+rVV10 points of a first look at a cluster (first steps chosen on PET-OMat-S v1.0.0, corrected to them), in the DFT code, 5 runs (126 atoms): 358 to 714 s each on 8 vCPUs (AMD EPYC, AMD EPYC 9755, Intel Xeon).", "r²SCAN+rVV10 points that relax a cluster (first steps chosen on PET-MAD-S v1.6.0, corrected to them), in the DFT code, 2 runs (126 atoms): 268 to 778 s each on 8 vCPUs (AMD EPYC, AMD EPYC 9755).", "r²SCAN+rVV10 points that relax a cluster, in the DFT code, 3 runs (126 atoms): 377 to 761 s each on 8 vCPUs (AMD EPYC 9755).", "r²SCAN+rVV10 points that relax a cluster (first steps chosen on PET-OMat-S v1.0.0, corrected to them), in the DFT code, 2 runs (126 atoms): 681 to 696 s each on 8 vCPUs (AMD EPYC 9755, Intel Xeon).", "r²SCAN+rVV10 points that relax a cluster, with the search for lower states (first steps chosen on PET-MAD-S v1.6.0, corrected to them), in the DFT code (126 atoms): 2,788 s on 16 vCPUs (Intel Xeon).", "r²SCAN+rVV10 points that relax a cluster, with the search for lower states, in the DFT code, 2 runs (126 atoms): 644 to 1,880 s each on 16 vCPUs (AMD EPYC, AMD EPYC 9755).", "r²SCAN+rVV10 points that relax a cluster, with the search for lower states (first steps chosen on PET-OMat-S v1.0.0, corrected to them), in the DFT code (126 atoms): 2,060 s on 16 vCPUs (AMD EPYC 9755).", "PBEsol points that relax a cluster, with the search for lower states (first steps chosen on PET-MAD-S v1.6.0, corrected to them), in the DFT code (126 atoms): 312 s on 16 vCPUs (AMD EPYC).", "rev-vdW-DF2 points that relax a cluster, with the search for lower states (first steps chosen on PET-MAD-S v1.6.0, corrected to them), in the DFT code (126 atoms): 486 s on 16 vCPUs (Intel Xeon).", "r²SCAN+rVV10 single points of a cluster lifted off its slab, with the search for lower states, in the DFT code, 2 runs (3 atoms): 322 to 816 s each on 8 vCPUs (AMD EPYC).", "PBEsol points that relax a cluster, with the search for lower states, in the DFT code (126 atoms): 263 s on 16 vCPUs (Intel Xeon).", "rev-vdW-DF2 points that relax a cluster, with the search for lower states, in the DFT code (126 atoms): 539 s on 16 vCPUs (Intel Xeon)."]}